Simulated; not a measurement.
{"material": "Fd-3m Lu₂Ti₂O₇(110) on P-3m1 Ba₃MgNb₂O₉(11-20)", "family": "junctions of semiconductors and insulators", "design": {"substrate": "Ba3MgNb2O9", "film": "Lu2Ti2O7", "fit": 1}, "method": "One abrupt interface between two stoichiometric slabs in vacuum, at 0 K, with the film strained to the substrate. Indices are on the axes of each space group's standard setting. Each crystal was relaxed beforehand in r²SCAN+rVV10 in VASP. The learned potential PET-MAD ranked its faces and endings, and with D3 chose the arrangement, and but for magnetic metals and some other magnets set the film's thinning and inner displacements and each slab's far face, which DFT holds as they are. r²SCAN+rVV10 in our DFT code (PAW, 480 eV, dipole correction) relaxed up to 6 Å on each side of the interface, and the same atoms of each slab alone, for up to three pairs of endings. The values are those of the pair with the highest work of separation less the cost of its two cuts, which is the potential's less what the bare slabs gain in DFT. Band edges are those of the unstrained bulk crystals in HSE06, plus any spin–orbit shift from r²SCAN in VASP, lined up by the atoms' potentials in each slab's middle, and followed to the interface along any field there.", "check_against_measurements": {"summary": "The valence offsets were compared with published measurements on 103 pairs, whatever face was measured, and the conduction offsets on 40, many of them derived from measured gaps. They were 0.91 and 0.93 eV off (root mean square). Half of the valence offsets were within 0.38 eV, but 19 missed by over 1 eV, and the worst by 3.9 eV. Sorted afterwards, those with a face that is said to be made neutral by a partly filled plane, or with a warning of a field, did no better than predicting no change, and those with a gap of over 6 eV were about 1.2 eV off. The work and the dipole are unchecked. About a fifth of the library was added after this comparison: most of its magnets, ordered alloys and semimetals, every crystal of over 24 atoms, and those with Pr, Nd or a noble gas.", "properties": {"valence offset": {"bar": "missed, with a mean error in a change of 0.92 eV, against a bar of 0.35 and 1.76 for predicting no change", "least_change_taken_as_resolved": "0.95 eV"}, "conduction offset": {"bar": "missed, with a mean error in a change of 0.70 eV, against a bar of 0.35 and 1.42 for predicting no change", "least_change_taken_as_resolved": "0.95 eV"}}}, "known_limit": "Where our DFT code holds a lanthanide's 4f shell in the core, it uses pslibrary's PAW files with an added f projector. That projector was set by agreement with VASP, so a repeat in VASP isn't wholly independent.", "warnings": ["The 4f electrons of Lu are held in the core, as for a trivalent atom, by pslibrary's PAW files with an added f projector that was set by agreement with VASP.", "Nothing tests how far the two crystals would react in time, or whether this interface could be grown. Other faces, endings or oxygen contents can give very different values."], "caution": "Some of these results are doubtful; see the notes after them.", "substrate": {"formula": "Ba3MgNb2O9", "space_group": "P-3m1", "lattice_lengths_A": [5.762, 5.762, 7.072], "face": "(11-20)", "cells_in_the_ending": 1, "outer_planes_before_relaxing": "O₃, Ba₃MgNb₂O₃ at 1.4 Å, O₆ at 2.9 Å (the cut goes through a plane of O₆, and leaves it partly filled, with O₃)", "on_the_relaxed_bare_face": "each element's outermost atom lies at a depth of 0.0 Å for O, 1.1 Å for Ba, 1.2 Å for Nb and 1.7 Å for Mg", "hse06_gap_eV": 4.26, "r2scan_rvv10_gap_without_spin_orbit_coupling_eV": 3.29, "spin_orbit_coupling_included": true, "bare_ionisation_energy_eV": 7.1, "bare_electron_affinity_eV": 2.84}, "film": {"formula": "Lu2Ti2O7", "space_group": "Fd-3m", "lattice_lengths_A": [9.937, 9.937, 9.937], "face": "(110)", "cells_in_the_ending": 1, "outer_planes_before_relaxing": "LuTiO₂, O₂ at 0.6 Å, Lu₂Ti₂O₆ at 2.0 Å (the cut goes through a plane of Lu₂Ti₂O₄, and leaves it partly filled, with LuTiO₂)", "on_the_relaxed_bare_face": "each element's outermost atom lies at a depth of 0.0 Å for O, 0.3 Å for Ti and 0.3 Å for Lu", "note": "The lattice lengths are the unstrained crystal's, and the bare levels the strained film's.", "hse06_gap_eV": 4.27, "r2scan_rvv10_gap_without_spin_orbit_coupling_eV": 3.05, "spin_orbit_coupling_included": true, "bare_ionisation_energy_eV": 7.12, "bare_electron_affinity_eV": 2.85}, "fit": "1 cell of Lu₂Ti₂O₇(110) on 1 of Ba₃MgNb₂O₉(11-20), with [1-10] along [0001], in 70.6 Å² and 237 atoms; the film is strained by +0.6% and +0.4% in the plane and −0.2% along its normal", "values": {"valence_offset_eV": -0.43, "conduction_offset_eV": -0.41, "work_of_separation_J_per_m2": 1.53, "shortest_distance_across_A": 2.05, "interface_dipole_eV": -0.41, "alignment": "staggered (type II), with the lower conduction edge in Lu₂Ti₂O₇ and the higher valence edge in Ba₃MgNb₂O₉"}, "standard_errors": {}, "definitions": {"valence_offset_eV": "The film's valence edge less the substrate's.", "conduction_offset_eV": "The film's conduction edge less the substrate's.", "work_of_separation_J_per_m2": "The energy to part the interface into two relaxed slabs, with the film still strained.", "shortest_distance_across_A": "The shortest distance between an atom of the substrate and one of the film.", "interface_dipole_eV": "How far joining raises the film's levels against the substrate's, from where a common vacuum level puts them."}, "search": ["the learned potential PET-MAD, with D3's dispersion, relaxed 32 placings, and has a work of separation of 1.55 J/m² for this one", "Ba₃MgNb₂O₉ ends, before relaxing and in one cell of its face, in O₃, Ba₃MgNb₂O₃ at 1.4 Å, O₆ at 2.9 Å (the cut goes through a plane of O₆, and leaves it partly filled, with O₃)", "Lu₂Ti₂O₇ ends, before relaxing and in one cell of its face, in LuTiO₂, O₂ at 0.6 Å, Lu₂Ti₂O₆ at 2.0 Å (the cut goes through a plane of Lu₂Ti₂O₄, and leaves it partly filled, with LuTiO₂)"], "other_endings": [], "bonding": "shortest distance across 2.05 Å (O–Nb, the film's atom first); contacts within 1.17 times their covalent radii and 0.7 Å of both atoms' shortest: O–Nb 1.4 per nm² at 2.05 Å, Lu–O 5.7 per nm² at 2.14–2.37 Å, O–Mg 1.4 per nm² at 2.41 Å, O–Ba 5.7 per nm² at 2.55–2.79 Å", "structure": {"cell_A": [[7.072, 0.0, 0.0], [0.0, 9.98, 0.0], [0.0, 0.0, 56.0]], "symbols": "O O O Ba Ba Ba Mg Nb Nb O O O O O O O O O Ba Ba Ba Mg Nb Nb O O O O O O O O O Ba Ba Ba Mg Nb Nb O O O O O O O O O Ba Ba Ba Mg Nb Nb O O O O O O O O O Ba Ba Ba Mg Nb Nb O O O O O O O O O Ba Ba Ba Mg Nb Nb O O O O O O O O O Ba Ba Ba Mg Nb Nb O O O O O O O O Lu Ti O O Lu Lu Ti Ti O O O O O O O O O O Lu Lu Ti Ti O O O O Lu Lu Ti Ti O O O O O O O O O O Lu Lu Ti Ti O O O O Lu Lu Ti Ti O O O O O O O O O O Lu Lu Ti Ti O O O O Lu Lu Ti Ti O O O O O O O O O O Lu Lu Ti Ti O O O O Lu Lu Ti Ti O O O O O O O O O O Lu Lu Ti Ti O O O O Lu Lu Ti Ti O O O O O O O O Lu Ti O O", "substrate_atoms": 105, "positions_from_the_learned_potential_A": [[0.17, 2.38, 7.27], [2.36, 5.95, 7.06], [4.81, 4.14, 6.98], [0.02, 0.08, 8.46], [4.77, 6.4, 8.32], [2.38, 3.41, 7.99], [3.49, 9.96, 8.64], [1.4, 6.6, 8.44], [5.79, 3.18, 8.16], [0.07, 5.15, 8.39], [2.2, 8.44, 8.27], [4.67, 1.57, 8.25], [4.8, 4.1, 9.71], [2.43, 5.94, 9.82], [7.03, 7.56, 9.69], [7.0, 2.43, 9.93], [2.25, 0.91, 9.78], [4.77, 9.07, 9.78], [7.04, 4.96, 11.19], [4.7, 1.73, 11.22], [2.36, 8.35, 11.31], [3.59, 4.96, 11.22], [1.24, 1.74, 11.22], [5.83, 8.31, 11.23], [0.0, 9.94, 11.24], [2.3, 3.31, 11.24], [4.8, 6.69, 11.24], [4.76, 9.13, 12.64], [2.31, 0.85, 12.64], [0.0, 2.49, 12.67], [0.0, 7.48, 12.67], [2.31, 5.84, 12.71], [4.76, 4.14, 12.71], [0.0, 9.98, 14.11], [4.72, 6.65, 14.11], [2.36, 3.33, 14.11], [3.54, 9.98, 14.11], [1.27, 6.65, 14.11], [5.8, 3.33, 14.11], [0.0, 4.99, 14.11], [2.31, 8.27, 14.11], [4.76, 1.71, 14.11], [4.76, 4.14, 15.52], [2.31, 5.84, 15.52], [0.0, 7.48, 15.55], [0.0, 2.49, 15.55], [2.31, 0.85, 15.59], [4.76, 9.13, 15.59], [0.0, 4.99, 17.0], [4.72, 1.66, 17.0], [2.36, 8.32, 17.0], [3.54, 4.99, 17.0], [1.27, 1.66, 17.0], [5.8, 8.32, 17.0], [0.0, 9.98, 17.0], [2.31, 3.28, 17.0], [4.76, 6.7, 17.0], [4.76, 9.13, 18.4], [2.31, 0.85, 18.4], [0.0, 2.49, 18.44], [0.0, 7.48, 18.44], [2.31, 5.84, 18.47], [4.76, 4.14, 18.47], [0.0, 9.98, 19.88], [4.72, 6.65, 19.88], [2.36, 3.33, 19.88], [3.54, 9.98, 19.88], [1.27, 6.65, 19.88], [5.8, 3.33, 19.88], [0.0, 4.99, 19.88], [2.31, 8.27, 19.88], [4.76, 1.71, 19.88], [4.76, 4.14, 21.28], [2.31, 5.84, 21.28], [0.0, 7.48, 21.32], [0.0, 2.49, 21.32], [2.31, 0.85, 21.36], [4.76, 9.13, 21.36], [7.04, 4.93, 22.76], [4.72, 1.72, 22.8], [2.36, 8.34, 22.74], [3.54, 4.94, 22.77], [1.26, 1.7, 22.81], [5.84, 8.34, 22.73], [0.01, 9.96, 22.73], [2.31, 3.29, 22.77], [4.76, 6.71, 22.72], [4.83, 9.08, 24.22], [2.29, 0.84, 24.26], [7.03, 2.44, 24.09], [0.12, 7.49, 24.06], [2.3, 5.83, 24.37], [4.77, 4.1, 24.25], [0.01, 0.11, 25.66], [4.62, 6.48, 25.41], [2.31, 3.35, 25.94], [3.66, 9.94, 25.57], [1.05, 6.57, 25.62], [5.73, 3.27, 25.85], [7.02, 5.03, 25.52], [2.36, 8.34, 25.9], [4.65, 1.71, 25.67], [4.64, 4.21, 27.08], [1.71, 6.09, 27.36], [0.08, 2.52, 26.78], [1.13, 1.7, 49.01], [4.32, 1.7, 49.02], [6.26, 3.14, 48.69], [2.73, 2.68, 48.73], [4.12, 4.19, 48.55], [1.33, 4.19, 48.55], [4.48, 0.57, 47.05], [0.97, 0.58, 47.05], [4.42, 5.32, 47.11], [1.04, 5.32, 47.11], [6.26, 1.99, 46.99], [2.72, 9.38, 47.08], [2.73, 6.21, 47.22], [6.26, 5.17, 47.57], [2.73, 2.19, 47.01], [6.26, 9.11, 47.21], [4.32, 4.23, 45.65], [4.79, 6.82, 45.82], [0.66, 6.83, 45.82], [1.13, 4.23, 45.65], [2.73, 7.85, 45.66], [6.26, 2.85, 45.08], [2.73, 2.97, 45.19], [6.27, 8.1, 45.67], [1.28, 1.79, 44.96], [0.61, 9.28, 45.02], [4.83, 9.27, 45.02], [4.17, 1.79, 44.96], [0.9, 5.64, 43.58], [4.56, 5.64, 43.59], [0.97, 0.42, 43.55], [4.49, 0.42, 43.55], [2.73, 6.81, 43.66], [6.26, 4.3, 43.52], [6.26, 1.33, 43.52], [2.73, 9.73, 43.51], [6.26, 7.17, 43.61], [2.72, 3.9, 43.61], [0.67, 9.23, 42.09], [1.25, 1.75, 42.09], [4.21, 1.74, 42.09], [4.78, 9.22, 42.09], [6.26, 2.99, 41.81], [2.72, 7.98, 41.81], [6.26, 7.98, 41.81], [2.73, 2.99, 41.81], [4.78, 6.73, 41.53], [4.21, 4.24, 41.53], [1.24, 4.24, 41.53], [0.67, 6.73, 41.53], [4.49, 0.49, 40.06], [0.96, 0.5, 40.06], [4.5, 5.49, 40.06], [0.96, 5.48, 40.06], [6.26, 1.74, 40.06], [2.73, 9.23, 40.06], [2.73, 6.28, 40.05], [6.26, 4.69, 40.06], [2.73, 2.2, 40.06], [6.26, 8.78, 40.06], [4.21, 4.24, 38.58], [4.78, 6.74, 38.59], [0.67, 6.73, 38.59], [1.24, 4.23, 38.59], [2.72, 7.98, 38.3], [6.26, 2.99, 38.3], [2.73, 2.99, 38.3], [6.26, 7.98, 38.3], [1.25, 1.74, 38.02], [0.67, 9.23, 38.02], [4.78, 9.23, 38.02], [4.21, 1.74, 38.02], [0.96, 5.48, 36.55], [4.5, 5.49, 36.55], [0.96, 0.5, 36.55], [4.49, 0.49, 36.55], [2.72, 6.73, 36.55], [6.26, 4.24, 36.55], [6.26, 1.29, 36.55], [2.73, 9.68, 36.55], [6.26, 7.19, 36.55], [2.72, 3.79, 36.55], [0.67, 9.23, 35.08], [1.25, 1.75, 35.08], [4.21, 1.74, 35.08], [4.78, 9.22, 35.08], [6.26, 2.99, 34.8], [2.72, 7.98, 34.79], [6.26, 7.98, 34.79], [2.73, 2.99, 34.8], [4.78, 6.73, 34.51], [4.21, 4.24, 34.51], [1.24, 4.24, 34.51], [0.67, 6.73, 34.51], [4.45, 0.63, 33.18], [0.99, 0.58, 33.01], [4.52, 5.41, 33.03], [0.94, 5.41, 33.08], [6.25, 1.79, 33.03], [2.77, 9.25, 33.04], [2.74, 6.25, 33.1], [6.26, 4.64, 33.03], [2.73, 2.2, 33.02], [6.19, 8.95, 32.89], [4.12, 4.24, 31.55], [4.87, 6.83, 31.73], [0.63, 6.79, 31.74], [1.33, 4.31, 31.56], [2.75, 7.72, 31.51], [6.18, 2.94, 31.11], [2.69, 3.04, 31.08], [6.31, 7.9, 31.31], [1.14, 1.82, 31.0], [0.9, 9.21, 30.94], [4.82, 8.98, 30.29], [4.18, 1.66, 30.94], [0.97, 5.39, 29.54], [4.34, 5.17, 29.1], [0.88, 0.47, 29.61], [4.53, 0.53, 29.42], [2.66, 6.74, 29.71], [6.21, 4.34, 29.58], [6.23, 1.33, 29.41], [2.65, 0.46, 28.97], [6.59, 7.11, 29.49], [2.63, 3.77, 29.35], [0.49, 9.26, 28.23], [4.66, 9.55, 27.62], [2.61, 8.17, 28.04], [5.91, 8.1, 28.11], [4.44, 6.96, 27.89], [6.63, 7.61, 26.55]], "relaxed_positions_A": [[0.17, 2.38, 7.27], [2.36, 5.95, 7.06], [4.81, 4.14, 6.98], [0.02, 0.08, 8.46], [4.77, 6.4, 8.32], [2.38, 3.41, 7.99], [3.49, 9.96, 8.64], [1.4, 6.6, 8.44], [5.79, 3.18, 8.16], [0.07, 5.15, 8.39], [2.2, 8.44, 8.27], [4.67, 1.57, 8.25], [4.8, 4.1, 9.71], [2.43, 5.94, 9.82], [7.03, 7.56, 9.69], [7.0, 2.43, 9.93], [2.25, 0.91, 9.78], [4.77, 9.07, 9.78], [7.04, 4.96, 11.19], [4.7, 1.73, 11.22], [2.36, 8.35, 11.31], [3.59, 4.96, 11.22], [1.24, 1.74, 11.22], [5.83, 8.31, 11.23], [0.0, 9.94, 11.24], [2.3, 3.31, 11.24], [4.8, 6.69, 11.24], [4.76, 9.13, 12.64], [2.31, 0.85, 12.64], [0.0, 2.49, 12.67], [0.0, 7.48, 12.67], [2.31, 5.84, 12.71], [4.76, 4.14, 12.71], [0.0, 9.98, 14.11], [4.72, 6.65, 14.11], [2.36, 3.33, 14.11], [3.54, 9.98, 14.11], [1.27, 6.65, 14.11], [5.8, 3.33, 14.11], [0.0, 4.99, 14.11], [2.31, 8.27, 14.11], [4.76, 1.71, 14.11], [4.76, 4.14, 15.52], [2.31, 5.84, 15.52], [0.0, 7.48, 15.55], [0.0, 2.49, 15.55], [2.31, 0.85, 15.59], [4.76, 9.13, 15.59], [0.0, 4.99, 17.0], [4.72, 1.66, 17.0], [2.36, 8.32, 17.0], [3.54, 4.99, 17.0], [1.27, 1.66, 17.0], [5.8, 8.32, 17.0], [0.0, 9.98, 17.0], [2.31, 3.28, 17.0], [4.76, 6.7, 17.0], [4.76, 9.13, 18.4], [2.31, 0.85, 18.4], [0.0, 2.49, 18.44], [0.0, 7.48, 18.44], [2.31, 5.84, 18.47], [4.76, 4.14, 18.47], [0.0, 9.98, 19.88], [4.72, 6.65, 19.88], [2.36, 3.33, 19.88], [3.54, 9.98, 19.88], [1.27, 6.65, 19.88], [5.8, 3.33, 19.88], [0.0, 4.99, 19.88], [2.31, 8.27, 19.88], [4.76, 1.71, 19.88], [4.76, 4.14, 21.28], [2.31, 5.84, 21.28], [0.0, 7.48, 21.32], [0.0, 2.49, 21.32], [2.31, 0.85, 21.36], [4.76, 9.13, 21.36], [7.03, 4.93, 22.75], [4.71, 1.72, 22.79], [2.36, 8.34, 22.73], [3.54, 4.95, 22.76], [1.25, 1.7, 22.8], [5.84, 8.33, 22.72], [0.01, 9.96, 22.73], [2.31, 3.29, 22.78], [4.77, 6.71, 22.72], [4.83, 9.08, 24.21], [2.28, 0.84, 24.26], [7.03, 2.44, 24.09], [0.13, 7.5, 24.07], [2.3, 5.83, 24.38], [4.77, 4.1, 24.25], [-0.0, 0.12, 25.64], [4.62, 6.49, 25.4], [2.31, 3.35, 25.85], [3.65, 9.95, 25.53], [1.05, 6.58, 25.62], [5.73, 3.28, 25.85], [7.03, 5.03, 25.52], [2.37, 8.33, 25.93], [4.66, 1.71, 25.67], [4.64, 4.22, 27.1], [1.65, 6.14, 27.4], [0.08, 2.52, 26.78], [1.13, 1.7, 48.98], [4.32, 1.69, 48.98], [6.27, 3.13, 48.65], [2.73, 2.67, 48.69], [4.13, 4.18, 48.51], [1.34, 4.19, 48.51], [4.49, 0.57, 47.01], [0.97, 0.57, 47.01], [4.42, 5.32, 47.07], [1.04, 5.32, 47.07], [6.26, 1.98, 46.95], [2.73, 9.38, 47.04], [2.73, 6.2, 47.18], [6.27, 5.17, 47.53], [2.73, 2.19, 46.97], [6.26, 9.1, 47.17], [4.32, 4.23, 45.61], [4.8, 6.82, 45.78], [0.67, 6.82, 45.79], [1.13, 4.23, 45.61], [2.73, 7.85, 45.62], [6.27, 2.85, 45.05], [2.73, 2.96, 45.15], [6.27, 8.09, 45.63], [1.28, 1.79, 44.92], [0.61, 9.27, 44.98], [4.84, 9.27, 44.99], [4.17, 1.79, 44.92], [0.9, 5.63, 43.55], [4.56, 5.64, 43.55], [0.98, 0.42, 43.51], [4.49, 0.42, 43.51], [2.73, 6.81, 43.62], [6.26, 4.3, 43.49], [6.27, 1.33, 43.49], [2.73, 9.73, 43.47], [6.27, 7.17, 43.57], [2.72, 3.89, 43.57], [0.67, 9.22, 42.05], [1.25, 1.74, 42.06], [4.21, 1.74, 42.06], [4.78, 9.22, 42.06], [6.26, 2.99, 41.77], [2.73, 7.97, 41.77], [6.26, 7.98, 41.77], [2.73, 2.99, 41.77], [4.79, 6.73, 41.49], [4.21, 4.24, 41.49], [1.25, 4.23, 41.49], [0.67, 6.73, 41.49], [4.5, 0.49, 40.02], [0.96, 0.5, 40.02], [4.5, 5.48, 40.02], [0.96, 5.48, 40.02], [6.26, 1.74, 40.02], [2.73, 9.23, 40.02], [2.73, 6.28, 40.02], [6.26, 4.69, 40.02], [2.73, 2.19, 40.02], [6.26, 8.78, 40.02], [4.21, 4.23, 38.55], [4.79, 6.73, 38.55], [0.67, 6.73, 38.55], [1.24, 4.23, 38.55], [2.73, 7.98, 38.27], [6.26, 2.98, 38.26], [2.73, 2.99, 38.26], [6.27, 7.98, 38.27], [1.25, 1.74, 37.98], [0.67, 9.23, 37.98], [4.78, 9.22, 37.98], [4.21, 1.74, 37.98], [0.96, 5.48, 36.51], [4.5, 5.49, 36.51], [0.96, 0.49, 36.51], [4.5, 0.49, 36.51], [2.73, 6.73, 36.51], [6.27, 4.24, 36.51], [6.26, 1.29, 36.51], [2.73, 9.68, 36.51], [6.27, 7.18, 36.51], [2.73, 3.79, 36.51], [0.67, 9.22, 35.04], [1.25, 1.74, 35.04], [4.21, 1.74, 35.04], [4.78, 9.22, 35.04], [6.26, 2.99, 34.76], [2.73, 7.97, 34.76], [6.26, 7.98, 34.76], [2.73, 2.99, 34.76], [4.79, 6.73, 34.48], [4.21, 4.24, 34.48], [1.25, 4.23, 34.47], [0.67, 6.73, 34.48], [4.45, 0.63, 33.15], [1.0, 0.59, 32.98], [4.52, 5.41, 32.99], [0.94, 5.41, 33.04], [6.25, 1.78, 33.01], [2.78, 9.26, 33.04], [2.74, 6.27, 33.07], [6.26, 4.62, 33.0], [2.73, 2.17, 33.01], [6.2, 8.95, 32.89], [4.12, 4.24, 31.52], [4.87, 6.82, 31.72], [0.64, 6.79, 31.72], [1.34, 4.32, 31.53], [2.75, 7.73, 31.5], [6.17, 2.93, 31.1], [2.68, 3.05, 31.04], [6.3, 7.9, 31.3], [1.13, 1.83, 31.0], [0.92, 9.22, 30.97], [4.75, 8.99, 30.39], [4.2, 1.69, 30.95], [0.97, 5.43, 29.55], [4.35, 5.17, 29.09], [0.88, 0.46, 29.61], [4.52, 0.52, 29.46], [2.68, 6.73, 29.73], [6.21, 4.37, 29.62], [6.22, 1.3, 29.46], [2.66, 0.43, 29.0], [6.59, 7.13, 29.51], [2.63, 3.8, 29.34], [0.52, 9.23, 28.24], [4.67, 9.54, 27.67], [2.62, 8.15, 28.04], [5.91, 8.11, 28.09], [4.45, 6.96, 27.91], [6.61, 7.63, 26.52]], "largest_force_eV_per_A": 0.042}, "notes_on_the_results": {"warnings": ["Ba₃MgNb₂O₉'s bare levels, and so the dipole, are those of its partly filled plane, and may be far from a real surface's. So may the line-up, where the crystals hardly bond.", "Lu₂Ti₂O₇'s bare levels, and so the dipole, are those of its partly filled plane, and may be far from a real surface's. So may the line-up, where the crystals hardly bond.", "The joined cell has rearranged, moving an atom of O in Lu₂Ti₂O₇ by 1.7 Å, and another search could end elsewhere."]}, "run_times": ["structure search with the learned potential PET-MAD and D3 (237 atoms): 656 s on 16 vCPUs (Intel Xeon).", "r²SCAN+rVV10 potentials and edges of a bulk crystal in our DFT code (15 atoms): 8 s on 16 vCPUs (AMD EPYC).", "HSE06 band edges of a bulk crystal in our DFT code (15 atoms): 10 s on 16 vCPUs (AMD EPYC).", "r²SCAN+rVV10 potentials and edges of a bulk crystal in our DFT code (22 atoms): 30 s on 16 vCPUs (AMD EPYC).", "HSE06 band edges of a bulk crystal in our DFT code (22 atoms): 35 s on 60 vCPUs (AMD EPYC).", "r²SCAN+rVV10 relaxation of a slab in our DFT code, 3 runs (132 to 237 atoms): 935 to 5,342 s each on 16 vCPUs (Intel Xeon).", "r²SCAN+rVV10 single point of a slab in our DFT code, 2 runs (132 to 237 atoms): 410 to 3,385 s each on 16 vCPUs (Intel Xeon).", "r²SCAN+rVV10 relaxation of a slab in our DFT code (105 atoms): 60 s on 16 vCPUs (Intel Xeon).", "r²SCAN+rVV10 single point of a slab in our DFT code (105 atoms): 75 s on 16 vCPUs (Intel Xeon)."]}